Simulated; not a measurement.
{"material": "P-6m2 TaN(10-10) on Pnma La₂S₃(100)", "family": "metals on semiconductors and insulators", "design": {"substrate": "La2S3", "film": "TaN P-6m2", "fit": 1}, "method": "Our DFT code. r²SCAN+rVV10 with PAW at 480 eV and a dipole correction, on two stoichiometric slabs that meet at one interface, in vacuum. A metal's slab is about 12 Å thick, and another's about 18 to 22 Å, or less in the densest crystals. The learned potential PET-MAD, with D3, thins the strained film, relaxes each slab's far face, and searches the placings of a few stored endings. It moves a magnetic metal, and some other magnets, only as a whole, and those thin as a usual metal does. For up to three pairs of endings, DFT then relaxes up to 6 Å on each side of the interface, with the rest of the film rigid, and the same atoms of each slab alone. The values are those of the pair with the highest work of separation less the cost of its two cuts, which is the potential's less what the bare slabs gain in DFT. Band edges are the unstrained bulk crystals' in HSE06, plus spin–orbit shifts from r²SCAN in VASP where an element is as heavy as Cu (in a magnet, only with Se, Br, Te or I). They are lined up by the atoms' potentials in each slab's middle, and followed to the interface along any field there. Where a metal's carriers enter r²SCAN's own bands, they are read just behind the relaxed atoms. The crystals were relaxed once beforehand in VASP's r²SCAN+rVV10, and PET-MAD ranked their faces.", "check_against_measurements": {"summary": "The barriers were compared with published measurements on 249 pairs, whatever face was measured and with a pair's two barriers related by its measured gap, and were 0.45 eV off for electrons and 0.53 for holes (root mean square), with the largest misses on wide gaps. Their differences between two substrates under one metal beat predicting none, though for electrons only narrowly without the gaps of over 5 eV, but those between two metals on one substrate didn't: they were 0.44 eV off against 0.38, though 70% of those measured at 0.2 eV or more had the right sign. The works were compared with those of 62 pairs, mostly from liquid drops on ceramics or glass and then raised by 28% (the median by which the solid metals' calculated surface energies exceed their liquids' measured surface tensions), and were 0.76 J/m² too high on average, most of all on nitrides, SiC and diamond, and their differences were worse than predicting none (1.04 against 0.54 J/m²). The dipole is unchecked. Where two metals' barriers were calculated to differ by 0.65 eV or more, the measured difference was typically a third of that, so a ranking of metals is the calculation's, and may not hold in real contacts. The 25 electron barriers that were calculated at 0.6 eV or less, with 1.5 eV or more for holes, were 0.5 eV too low on average. About a fifth of the library was added after this comparison: most of its magnets, ordered alloys and semimetals, every crystal of over 24 atoms, and those with Pr, Nd or a noble gas. Eleven electron barriers with those metals, seven of them Cr's, were then 0.77 eV off, or 0.43 without Cr on BN, which was 2.2 eV too low. Three more were stopped unfinished.", "properties": {"electron barrier": {"bar": "missed, with an error in a change of substrate of 0.63 eV, against a bar of 0.40 and 1.31 for predicting no change", "least_change_taken_as_resolved": "0.65 eV"}, "hole barrier": {"bar": "missed, with an error in a change of substrate of 0.80 eV, against a bar of 0.40 and 1.71 for predicting no change", "least_change_taken_as_resolved": "0.8 eV"}}, "failed": {"a barrier's change between two metals on one substrate": "an error of 0.44 eV, against a bar of 0.40 and 0.38 for predicting no change", "work of separation": "an error in a change of 1.04 J/m², against a bar of 0.45 and 0.54 for predicting no change"}}, "known_limit": "Against measurements of liquid metals on crystals with a gap, this method's works of separation did worse than predicting no change. They are those of ideal, clean faces, and can be many times the measured ones, above all on diamond, SiC and nitrides.", "no_result": "The band edges of bulk La₂S₃ couldn't be calculated, so no DFT was run on the interface. The electrons did not reach self-consistency.", "run_times": ["structure search with the learned potential PET-MAD and D3 (140 atoms): 153 s on 16 vCPUs (Intel Xeon).", "r²SCAN+rVV10 potentials and edges of a bulk crystal in our DFT code (20 atoms): 9 s on 16 vCPUs (AMD EPYC).", "HSE06 band edges of a bulk crystal in our DFT code (20 atoms): 6 s on 60 vCPUs (AMD EPYC).", "a step, with no result: 318 s on 16 vCPUs (AMD EPYC)."]}